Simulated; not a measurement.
{"reaction": "Rh(EtCp)(CO) + Si2H6 → Rh(EtCp)(SiH3)2(CO)", "what": "Oxidative addition in the gas: the metal inserts into the Si–SiH3 bond of Si2H6.", "abbreviations": {"EtCp": "ethylcyclopentadienyl, C7H9"}, "about": "One reaction of two uncharged molecules in the gas. The first is a precursor for atomic layer or chemical vapour deposition, a fragment of one or the product of its earlier exchanges, and the other a co-reactant, etchant, by-product or radical that it may meet. Such reactions run where doses overlap, and are only analogues of those on a surface. The reaction was listed by rule, so the same pair may react faster in another way, and its molecules may never have been made. Each is taken as a monomer, though some, such as BH3 and many of Al's, dimerise. Formulas show which atoms are joined, and no multiple bonds.", "method": {"program": "PySCF 2.15.1, in Gaussian basis sets with density fitting. Elements beyond Kr have scalar-relativistic core potentials, and lighter ones no relativity.", "search": "The learned potential OrbMol-v2 searched each molecule's shapes, conformers and spins. It sought the path from random guesses with the bonds half made, and by drawing the free molecules together, and followed each saddle down on both sides. Isomers of one complex are taken to interconvert freely.", "structures": "The lowest few forms of each molecule and the lowest path's saddles were relaxed in ωB97X-D3(BJ), in def2-TZVP with def2-SVP on C and H. So were that path's intermediates, and the reactants' complex and the deepest one where the potential binds them by over 34 kJ/mol, in one whole spin. That functional also gave the harmonic vibrations (by finite differences), the dipoles, the Mayer bond orders and the Hirshfeld charges, whose free atoms are spherical, spin-restricted Hartree–Fock ones.", "energies": "Single points on those structures in def2-TZVPD, with no counterpoise correction. ωB97M-V is the main method, and each molecule has the spin that is lowest in it. Open shells are unrestricted, and so is a singlet saddle, pair's complex or molecule with a partly filled d shell, where ωB97X-D3(BJ) finds that lower. Those states were tested for stability only in that functional, from which the others start. The d⁰ molecules of Cr, Ru and Os were tested too, unless a doubt says otherwise, but are taken as open shells only where all four functionals prefer that by 8 kJ/mol or more, since exact exchange favours it. Other singlet molecules are restricted and untested. r²SCAN has no exact exchange, and usually puts barriers too low. Spin–orbit coupling is left out, but for the levels of free O, OH and halogen atoms, which are from separate first-order PBE0 runs in our DFT code.", "thermal_terms": "Ideal gases at 1 bar, of rigid rotors with unscaled harmonic vibrations, each in one conformer. The entropy of modes under about 100 cm⁻¹ is damped by Grimme's formula. All the methods share these terms."}, "known_errors": ["Against measurements on small molecules, ωB97M-V missed three of our five marks. Its reaction enthalpies are off by 7 kJ/mol on average (8%) in 27 cases with no transition metal, which passed, and by 20 (24%) in 14 with one, which missed. Its 16 rates of abstraction are off threefold on average, which passed. Its 12 other rates are off twentyfold, and their changes between like cases by 106%, which missed. The worst are its only two of transition metals: Ti(NMe2)4 with NH3 is ten million times too slow, for no known reason, and Fe(CO)4 with H2, which changes spin, 20,000 times too fast. Its 20 activation energies are off by 7 kJ/mol (42%), which missed. In that order CCSD(T), which lacks that Ti case, is off by 6%, 16%, elevenfold, eightfold and 21%. Four more cases have no calculated rate. Nearly all the rates are of silanes and germanes, and none is of Mo, W, Ru, Rh or Ir, nor of an exchange between centres, a silylation, an addition to an oxo or a transfer of O.", "In 47 random cases with a rate, most of them small, a separate search from other random starts gave one over ten times higher in 1 (2%), by 300,000 times, and over ten times lower in 2.", "DFT refines only the potential's lowest saddle for a stage, unless that fails. "], "molecules": {"Rh(EtCp)(CO)": {"spin": "singlet", "other_spins_over_it_kJ_mol": {"triplet": {"ωB97M-V": 6.3, "PW6B95-D3(BJ)": 6.6, "PBE0-D3(BJ)": 3.0, "r²SCAN-D4": 2.0}}, "charges_e": ["Rh +0.21"], "dipole_D": 2.0, "symmetry_number": 1}, "Si2H6": {"spin": "singlet", "reacting_bonds": ["Si–Si 2.33 Å, order 0.95"], "charges_e": ["Si +0.20"], "dipole_D": 0.0, "symmetry_number": 6}, "Rh(EtCp)(SiH3)2(CO)": {"spin": "singlet", "reacting_bonds": ["Rh–Si 2.32 Å, order 0.86", "Rh–Si 2.33 Å, order 0.84"], "charges_e": ["Rh +0.22"], "dipole_D": 3.89, "symmetry_number": 1}}, "the_parted_bond_in_the_product": "Si–Si 2.97 Å, order 0.12", "reaction_enthalpy_at_298_K_kJ_mol": {"ωB97M-V": -262.3, "PW6B95-D3(BJ)": -252.7, "PBE0-D3(BJ)": -263.1, "r²SCAN-D4": -271.2, "range": "18.5 kJ/mol, 7% of their mean size", "signs": "agree"}, "of_which_zero_point_kJ_mol": 13.4, "reaction_entropy_at_298_K_J_mol_K": -183.6, "ωB97M-V_reaction_free_energy_at_1_bar_kJ_mol": {"100 °C": -193.4, "200 °C": -174.5, "300 °C": -155.7, "400 °C": -136.9}, "paths": [{"whole_spin": "singlet", "tries": 276, "path": "None was found, which doesn't show that the reaction is slow."}], "run_times": ["search over shapes, conformers and spins, with the learned potential OrbMol-v2, 2 runs (8 to 19 atoms): 16 to 220 s each on 4 vCPUs (AMD EPYC, Intel Xeon).", "ωB97X-D3(BJ) relaxations and vibrations, and single points in four functionals, in PySCF, 2 runs (19 to 27 atoms): 4,053 to 4,108 s each on 16 vCPUs (AMD EPYC).", "ωB97X-D3(BJ) relaxations and vibrations, and single points in four functionals, in PySCF (8 atoms): 60 s on 4 vCPUs (AMD EPYC).", "search over shapes, conformers and spins, with the learned potential OrbMol-v2 (27 atoms): 163 s on 16 vCPUs (AMD EPYC).", "search for a reaction's path, with the learned potential OrbMol-v2, 2 runs (27 atoms): 856 to 1,411 s each on 16 vCPUs (Intel Xeon)."]}